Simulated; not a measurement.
{"formula": "SnB5O7F3", "space_group": "Cmc2_1", "property": "elastic stiffness", "method": {"name": "r²SCAN, from the stresses under strains of about 1% with the atoms relaxed, at 0 K", "program": "dft", "known_error": "In our tests of r²SCAN on semiconductors and insulators without moments, the bulk modulus was typically 6% from the measured one (167 crystals), and the shear modulus 4%, mostly too high (57)."}, "notes": ["The constants are the independent ones, in Voigt's notation, with x along a and y in the plane of a and b.", "The first three moduli are a polycrystal's, as Hill's means of Reuss's and Voigt's bounds, and they give the sound speeds and the Debye temperature. The hydrostatic bulk modulus is a single crystal's, in the limit of zero pressure. The minimum conductivity is Cahill's estimate of what vibrations alone would carry in the same solid fully disordered, at high temperature, and isn't the crystal's.", "An elastically stable crystal can still have unstable vibrations.", "The values leave out spin–orbit coupling.", "The remaining notes are on the crystal's structure and ground state.", "The gap in r²SCAN is typically 20 to 30% too narrow, by our tests.", "With spin–orbit coupling a gap in r²SCAN is usually too narrow, so it needn't be nearer the real one than the gap without."], "caution": "Some of these results are doubtful; see the notes after them.", "structure": {"cell": {"a": 9.973, "b": 8.668, "c": 8.098}, "sites": [["Sn", "4a", 0, 0.2233, 0], ["B", "4a", 0, 0.1804, 0.3765], ["B", "8b", 0.136, 0.359, 0.5698], ["B", "8b", 0.2347, 0.2423, 0.312], ["O", "4a", 0, 0.3157, 0.4905], ["O", "8b", 0.1146, 0.1769, 0.2684], ["O", "8b", 0.1515, 0.2759, 0.7227], ["O", "8b", 0.2436, 0.3249, 0.4549], ["F", "4a", 0, 0.0459, 0.4816], ["F", "8b", 0.134, 0.4811, 0.099]], "relaxed_in": "r²SCAN", "starting_structure": "a guess, made by putting other elements into another crystal's structure, and relaxing or resizing it with learned potentials"}, "values": {"bulk_modulus_GPa": 41.0, "shear_modulus_GPa": 26.1, "young_modulus_GPa": 64.5, "poisson_ratio": 0.24, "elastically_stable": true, "elastic_constants_GPa": {"C11": 174, "C12": 9.5, "C13": 29.8, "C22": 63.6, "C23": 16.2, "C33": 59.2, "C44": 9.5, "C55": 83.5, "C66": 7.7}, "density_g_per_cm3": 3.24, "hydrostatic_bulk_modulus_GPa": 36.6, "bulk_modulus_bounds_GPa": [36.6, 45.3], "shear_modulus_bounds_GPa": [15.9, 36.2], "universal_anisotropy_index": 6.6, "bulk_over_shear_modulus": 1.57, "young_moduli_along_x_y_z_GPa": [159, 59.2, 50.7], "linear_compressibilities_along_x_y_z_per_TPa": [3.03, 12.2, 12.0], "longitudinal_sound_speed_km_per_s": 4.83, "transverse_sound_speed_km_per_s": 2.83, "mean_sound_speed_km_per_s": 3.14, "debye_temperature_K": 421, "minimum_lattice_thermal_conductivity_W_per_m_K": 1.2}, "ground_state": {"method": "r²SCAN", "program": "dft", "energy_above_hull_meV_per_atom": 0, "magnetic_order": "none"}, "notes_on_the_results": {"notes": ["The crystal is so anisotropic that its polycrystal's shear modulus, and what follows from that, is only a rough guide."]}, "run_times": {"this_property": ["r²SCAN relaxation in a fixed cell for the elastic constants, 7 runs (32 atoms, 60 k-points): from 13 s (1 step) to 51 s (7 steps) on 16 vCPUs (AMD EPYC), summing to 4.4 min."]}}